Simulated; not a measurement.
{"formula": "La4Sb3Te", "space_group": "P2/c", "property": "orbital make-up of the electronic states", "method": {"name": "r²SCAN+rVV10, with Löwdin's projections of the states", "program": "our DFT code", "known_error": "In our tests on 61 crystals, our DFT code and VASP agreed within 0.05 eV on a centre and 1 point on a share nine times in ten, but another choice of orbitals often changes a share by 10 to 60% of itself, and typically moves a centre by 0.1 eV, or by 0.3 for an early metal's d and 0.7 for a metal's p."}, "notes": ["Our DFT code projects the states on free atoms' orbitals, made orthogonal by Löwdin's method, and our own script averages over energy, so counts and shares are approximate.", "A shell's centre is the mean energy of the middle 80% of its filled states, over all its element's atoms, and its marks are the means around their 10% and 90% points. Its count includes its share of the bonds, so a formally empty shell has one too.", "Energies are from the Fermi level, and states are counted down to −12 eV, or −17 for La 5d, Sb 5s, Sb 5p, Te 5s and Te 5p. A shell may have gaps between its marks, so its centre is a mean and needn't be a level. Weight in a distant band can pull a mark far out, and the centre too.", "Densities of states are of both spins, and are converged to about 5%, except beside narrow peaks and in dips. Those at the Fermi level are averaged over about 0.1 eV, so beside a steep edge they take in its tail.", "The rest of the states lies in shells that aren't named, such as most elements' outer s, or in no orbital, as between the atoms. Most metals' empty p shells aren't projected on, so their neighbours' counts and shares take in part of that weight.", "The d shell of La is wide enough to take in part of the neighbours' states, so its weight in the filled states and at the Fermi level can be too high.", "The f shell of La is empty in the free atom, so its count is mixed in from other states, and its weight in the filled states and at the Fermi level depends much on the projection.", "These states are calculated without spin–orbit coupling, which would split Sb 5p and Te 5p."], "structure": {"cell": {"a": 7.976, "b": 9.215, "c": 7.976, "beta": 109.44}, "sites": [["La", "4g", 0.2438, 0.1285, 0.0004], ["La", "4g", 0.2478, 0.3783, 0.497], ["Sb", "2e", 0, 0.124, 0.25], ["Sb", "2e", 0, 0.6259, 0.25], ["Sb", "2f", 0.5, 0.3739, 0.25], ["Te", "2f", 0.5, 0.8759, 0.25]], "relaxed_in": "r²SCAN+rVV10", "starting_structure": "a guess, made by putting other elements into another crystal's structure, and relaxing or resizing it with learned potentials"}, "values": {"filled_shells": {"La 5d": {"electrons_per_atom": 2.0, "centre_eV": null, "lower_mark_eV": null, "upper_mark_eV": -1.0}, "La 4f": {"electrons_per_atom": 0.2, "centre_eV": -1.94, "lower_mark_eV": -4.6, "upper_mark_eV": -0.6}, "Sb 5s": {"electrons_per_atom": 1.5, "centre_eV": -9.09, "lower_mark_eV": -9.4, "upper_mark_eV": -8.8}, "Sb 5p": {"electrons_per_atom": 3.7, "centre_eV": -2.27, "lower_mark_eV": -3.2, "upper_mark_eV": -1.6}, "Te 5s": {"electrons_per_atom": 1.6, "centre_eV": -11.94, "lower_mark_eV": -12.0, "upper_mark_eV": -11.8}, "Te 5p": {"electrons_per_atom": 4.5, "centre_eV": -3.69, "lower_mark_eV": -4.2, "upper_mark_eV": -2.5}}, "states_at_the_fermi_level_per_eV_per_atom": 0.3, "mean_states_per_eV_per_atom_in_ranges_from_the_fermi_level": {"−1.5 to 0 eV": 0.18, "−0.3 to 0 eV": 0.24, "0 to 0.3 eV": 0.39, "0 to 1.5 eV": 0.97}, "shares_at_the_fermi_level_percent": {"La 5d": 74, "La 4f": 11, "Sb 5p": 9, "Te 5p": 2, "the rest": 4}, "states_at_the_fermi_level_per_eV_per_atom_of_its_element": {"La 5d": 0.45, "La 4f": 0.066, "Sb 5s": 0.001, "Sb 5p": 0.071, "Te 5s": 0.002, "Te 5p": 0.047}}, "ground_state": {"method": "r²SCAN+rVV10", "program": "our DFT code", "energy_above_hull_meV_per_atom": 0, "magnetic_order": "none"}, "notes_on_the_results": {"notes": ["Part of La 5d lies far down, among the s bands, which pull its lower mark down to −7.4 eV, and can pull its centre too, which comes out at −2.75 eV, so neither is given as a value.", "Within 1.5 eV of the Fermi level the density of states, per eV and atom and averaged over about 0.1 eV, is highest (4.40) at the upper end of that range. Within 1.5 eV of the Fermi level it is lowest (0.013) at −0.90 eV."]}, "run_times": {"this_property": ["Our DFT code, r²SCAN+rVV10 single point with density of states (16 atoms, 100 k-points, 567-point k-mesh for the density of states): 2.5 min on 16 vCPUs (Intel Xeon)."]}}